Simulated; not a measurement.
{"property": "how strain changes a point defect's energies", "host": "β-Si3N4", "formula": "Si3N4", "defect": "Hf on a site of Si paired with O on a site of N", "symbol": "Hf_Si–O_N", "method": "Plane-wave PAW DFT, in a supercell of 168 sites with one k-point away from Γ, Gaussian smearing of 0.01 eV and no symmetry, at 0 K and without vibrations, dispersion or spin–orbit coupling. Each charge starts from its own lowest site, structure and spin, which a search of many sites, rebonded shapes and random moves had found in r²SCAN and HSE06, without strain and with an older build. HSE06 relaxed the atoms to 0.005 eV/Å without strain, and to 0.01 at each strain of the series. DD-r²SCAN and r²SCAN each moved the atoms again, without strain. Each method has its own lattice and elastic constants, and its cutoff's middle is 510 eV in HSE06, 570 eV in DD-r²SCAN and 570 eV in r²SCAN. DD-r²SCAN is a dielectric-dependent global hybrid on r²SCAN, whose 24.8% of exact exchange is the inverse of r²SCAN's optical permittivity. Each relaxed cell was searched for lower electronic states. A strained one starts from the unstrained structure and magnetic order, so another form may come lower under strain. Dipoles come from the stress less the perfect supercell's, averaged over the defect's own symmetry. Charged formation energies have Kumagai and Oba's correction, with r²SCAN's static permittivity and its slope in the strain. Their dipoles take the band edge's own slope, in place of the program's estimated offset.", "known_error": "Against measurements, and as a share of their mean size, HSE06 missed the volumes of 12 dopants in Si, Ge, GaAs and diamond by 20% on average, the pressure shifts of 16 levels in Si, Ge, GaAs and InP by 19%, and the traceless dipoles of 6 defects in Si and diamond by 26%, with every clear sign right. Most of those levels' shifts are largely the band's own. No other host was checked, and so no oxide or nitride.", "definitions": "Strain and stress are positive in tension. The conventional cell's a lies along x and its b in the plane of x and y, and tensors are listed as xx, yy, zz, yz, xz and xy. The elastic dipole is minus the formation energy's slope in the strain, with the atoms' chemical potentials fixed. The relaxation volume is that energy's slope in the pressure, where 1 Å³ is 6.24 meV/GPa. It's the crystal's change of volume at a fixed number of sites. An atom's listed neighbours are only its nearest, and may leave out bonds that are over about a tenth longer. A charged defect's values depend on where its electrons go, and have the Fermi level tied to the valence band's top unless they name the conduction band. Where a strain splits either edge, dipoles and slopes take its mean, while the series takes the highest valence state and the lowest conduction one. Under biaxial strain the crystal is a film on the named plane with a free face, and under uniaxial stress a bar along the named direction with free sides, both by linear elasticity. Slopes are for the printed orientation under each equivalent plane or direction. The series takes at each sign the one that lowers the energy most, as if the defect could turn. The values hold only for the printed form and its copies under the host's symmetry. Any form on an unlike site or along an unlike bond wasn't strained, though it can lie close in energy and have slopes of the other sign.", "notes": ["By the search it can also take the charge -3 and -1, at which it wasn't strained."], "host_crystal": {"space_group": "P6_3/m", "a_b_c_Å": {"HSE06": [7.598, 7.598, 2.903], "DD-r²SCAN": [7.566, 7.566, 2.892], "r²SCAN": [7.605, 7.605, 2.906]}, "volume_per_atom_Å3": {"HSE06": 10.36, "DD-r²SCAN": 10.24, "r²SCAN": 10.4}, "bulk_modulus_GPa": {"HSE06": 257, "DD-r²SCAN": 269, "r²SCAN": 254}, "elastic_constants_in_HSE06_GPa": {"C11": 439, "C12": 199, "C13": 116, "C33": 571, "C44": 109, "C66": 120}, "band_gap_eV": {"HSE06": 5.78, "DD-r²SCAN": 7.01, "r²SCAN": 4.99}, "gap_under_pressure_meV_per_GPa": {"HSE06": 13.8, "DD-r²SCAN": 14.1, "r²SCAN": 14.4}, "dipole_to_add_per_unit_charge_for_the_conduction_band_in_HSE06_eV": [-4.3, -4.3, 21.1, 0.0, 0.0, 0.0]}, "states": [{"charge": 1, "net_spin_μB": 0, "structure_in_HSE06": {"point_group_within_0.1_Å": "m", "in_words": "One Hf has 3 N at 1.96 to 1.99 Å and 1 O at 2.03 Å, and lies 0.17 Å from a site of Si, which in the perfect crystal has 4 neighbours at a mean 1.73 Å. One O has 2 Si at 1.72 Å and 1 Hf at 2.03 Å, and lies 0.36 Å from a site of N, which in the perfect crystal has 3 neighbours at a mean 1.73 Å.", "nearest_atoms_Å": ["Hf -0.76 0.68 0.00", "O 0.76 -0.68 0.00", "Si 0.34 -2.35 0.01", "Si 2.24 0.20 0.00", "N -0.94 1.69 -1.67", "N -0.94 1.69 1.68", "N -2.37 -0.49 0.00"]}, "Bader_charges_and_volumes_in_HSE06": "Hf +2.49 e and 11.1 Å³; O -1.64 e and 11.8 Å³; the perfect host's N -2.39 e and 15.7 Å³; the perfect host's Si +3.19 e and 3.2 Å³", "elastic_dipole_eV": {"HSE06": [14.3, 16.8, 18.6, 0.0, 0.0, -5.9], "DD-r²SCAN": [14.8, 17.4, 19.2, 0.0, 0.0, -6.2], "r²SCAN": [14.1, 16.6, 18.3, 0.0, 0.0, -5.9]}, "relaxation_volume_Å3": {"HSE06": 10.3, "DD-r²SCAN": 10.2, "r²SCAN": 10.3}, "relaxation_volume_with_the_Fermi_level_at_the_conduction_band_Å3": {"HSE06": 12.5, "DD-r²SCAN": 12.4, "r²SCAN": 12.6}, "slopes_of_the_formation_energy": {"meV_per_%_of_biaxial_strain": {"(0 0 1)": {"HSE06": -235, "DD-r²SCAN": -244, "r²SCAN": -234}}, "meV_per_%_of_strain_under_uniaxial_stress": {"[1 0 0]": {"HSE06": -50, "DD-r²SCAN": -52, "r²SCAN": -50}, "[1 1 0]": {"HSE06": -3, "DD-r²SCAN": -3, "r²SCAN": -4}, "[0 1 0]": {"HSE06": -150, "DD-r²SCAN": -156, "r²SCAN": -149}}}}], "agreement_of_the_methods": "Each of the defect's volumes and slopes has 3 methods. Of the 5 that aren't close to zero, they agree on every sign, and their range is a median 3% of the largest size.", "series_in_HSE06": {"hydrostatic_pressure": {"volume_change_%": [-1.5, 0.0, 1.5], "pressure_GPa": [3.96, 0.0, -3.74], "band_gap_eV": [5.837, 5.784, 5.731], "charge_+1": {"change_in_formation_energy_meV": [248, 0, -245], "the_same_at_the_conduction_band_meV": [301, 0, -298], "mean_distance_from_Hf_to_its_3_nearest_N_Å": [1.966, 1.972, 1.978], "mean_distance_from_O_to_its_2_nearest_Si_Å": [1.713, 1.722, 1.732]}}, "biaxial_strain_on_(0 0 1)": {"strain_%": [-2.0, -1.0, 0.0, 1.0, 2.0], "stress_GPa": [-12.24, -6.02, 0.0, 5.8, 11.34], "volume_change_per_unit_strain": 1.59, "band_gap_eV": [5.433, 5.61, 5.784, 5.918, 5.763], "rise_of_the_valence_top_beyond_its_mean_slope_meV": [2, 1, 0, 1, 4], "charge_+1": {"change_in_formation_energy_meV": [424, 224, 0, -243, -499], "the_same_at_the_conduction_band_meV": [73, 50, 0, -109, -520], "mean_distance_from_Hf_to_its_3_nearest_N_Å": [1.963, 1.967, 1.972, 1.977, 1.982], "mean_distance_from_O_to_its_2_nearest_Si_Å": [1.698, 1.71, 1.722, 1.735, 1.748]}}, "uniaxial_stress_along_[1 0 0]_unless_another_is_named": {"strain_%": [-1.0, 0.0, 1.0], "stress_GPa": [-3.38, 0.0, 3.43], "volume_change_per_unit_strain": 0.46, "band_gap_eV": [5.732, 5.784, 5.831], "charge_+1": {"direction": ["[1 1 0]", null, "[0 1 0]"], "change_in_formation_energy_meV": [0.0, 0, -153], "the_same_at_the_conduction_band_meV": [-52, 0, -106], "mean_distance_from_Hf_to_its_3_nearest_N_Å": [1.971, 1.972, 1.975], "mean_distance_from_O_to_its_2_nearest_Si_Å": [1.715, 1.722, 1.722]}}}, "run_times": ["HSE06 relaxation and search for lower states of the perfect supercell, in the DFT code (168 atoms): 25 s on one H200.", "HSE06 relaxation and search for lower states, in the DFT code (168 atoms): 27 s on one H100.", "HSE06 relaxations and searches for lower states under strain of the perfect supercell, in the DFT code, 3 runs (168 atoms): 36 to 72 s each on one H200.", "HSE06 relaxations and searches for lower states under strain of the perfect supercell, in the DFT code (168 atoms): 38 s on one H100.", "HSE06 relaxations and searches for lower states under strain, in the DFT code (168 atoms): 163 s on one H100.", "DD-r²SCAN relaxation and search for lower states of the perfect supercell, in the DFT code (168 atoms): 33 s on one H100.", "DD-r²SCAN relaxation and search for lower states, in the DFT code (168 atoms): 44 s on one H100.", "r²SCAN relaxation and search for lower states of the perfect supercell, in the DFT code (168 atoms): 95 s on 8 vCPUs (AMD EPYC).", "r²SCAN relaxation and search for lower states, in the DFT code (168 atoms): 170 s on 8 vCPUs (AMD EPYC 9755)."]}